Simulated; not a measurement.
{"series": "Thermal ALD from Co(EtCp)2 and SiH3N(CH3)2", "what_changes": "the film or its face", "about": "These values are gathered from the members' own records, and the series may have further members that aren't given here. A pair of members is compared in the methods that have both. The methods disagree on it if two put it in opposite orders, each by more than any stated margin, and it's otherwise too close to tell if one is within that margin. Signs are counted likewise. A percentage is null where the mean size is within the margin. Agreement between methods doesn't show that they're right.", "quantities": [{"quantity": "the lowest temperature at which the precursor by itself goes on depositing its metal, or a carbide, nitride, oxide or phosphide of it, in K", "methods_and_checks": ["Our own mean-field simulations of thermal ALD on one face of the film, every 25 °C from 50 to 650 °C, with rate constants from plane-wave DFT: rev-vdW-DF2's structures and vibrations, and each functional's single points. Doses are 10 Pa of the precursor for 2 s and 100 Pa of each co-reactant for 10 s. optB88-vdW is close kin to rev-vdW-DF2, and RPBE has no dispersion, which can give a molecule a false barrier to landing. The model has only the film's own surface and buries free carbon only where a quantity says so, so it can miss the decomposition that ends a real window. It assumes that by-products never return, so that an uphill cycle can run, that a dose of Si or B limits itself, and that just one layer of a compound film can react in a cycle, and mixes freely. It also assumes that H and a co-reactant's own species don't crowd the precursor's, though in DFT's layers they do. Many windows rest on that, so a note gives rev-vdW-DF2's value with shared crowding where it differs. Each cycle has its own list of steps, whose choice can change a carbon-bearing precursor's growth hundreds of times, and decide whether there is any. A full layer can jam, since a step's products need their whole size in it, which can give a false lack of growth. Growth can be very sensitive to those sizes: making one residue 7% smaller cut one cycle's a hundredfold, and giving fragments that differ only in H their own sizes, in place of one, moved some onsets by over 200 K, in several functionals alike. Growth counts as the film's where it's near its composition, the precursor doesn't go on depositing with its residues, and no one foreign solid stays favoured, with over one atom a nm² of its foreign elements on the face, through all the doses (in unlimited growth, the precursor's) of the last cycle, or of most of the last ones where they swing. One usually is after some dose, so a real film may be impure. Growth doesn't count as self-limited where a longer dose of the precursor, or of a co-reactant with Al or Zn, was found to raise the deposit steeply, to several layers. All four functionals put every checked deposition from a halide, a carbonyl or RuO4 too far uphill, by about half of its enthalpy's mean size, so a lack of growth, or etching, may be false even where they agree. This model missed our pass mark against published processes (70% of each outcome right, and temperatures within 50 K, better than guessing their median and 75% in order). So did an earlier version, whose cases guided its changes. It ran at its own doses, on flat faces, and is fitted to no case, but wasn't built blind to any. Growth counted, self-limited or not, at any temperature that the paper tried, unless one foreign solid stayed favoured. The figures are rev-vdW-DF2's. Its new cases are too few for a pass. Of 6 processes that grew the metal, it grew it in 3, but all of those are just old cases with one more dose. In 6 that grew an oxide or a nitride, it grew no metal, but nothing else either. For 7 precursors, its temperatures of decomposition were a mean 219 K from the published ones (42% of the absolute temperature; +162 K with its sign), or 120 K (23%; +40 K) if their carbon can become graphite, against 85 K for guessing their median. Many of the published ones are only upper bounds, and one is disputed. On the old cases, which are no test of the changes, it grew the metal in 19 of the 24 that did (RPBE in 4, and rev-vdW-DF2 in 2 if every adsorbate crowds every other), and wrongly in 3 of the 11 that didn't. It was off by 78 K (16%; +58 K) in 18 lowest reported temperatures of growth, against 47 K for guessing, and by 267 K (50%; +255 K) in 8 of decomposition, or 126 K (24%; +37 K) with graphite, against 86 K. Temperatures outside 50 to 650 °C count as those ends, and without graphite 9 of the 15 precursors didn't decompose below 650 °C. Most of the processes that grew the metal burn the ligands of Ru, Rh or Ir, and none confirms the model's growth from a chloride, or of a silicide or an aluminide. The model also missed our pass mark on published processes for Co, Cu, Ni, Pt, W and four nitrides, with no silicide or aluminide among them. They were listed beforehand, but the model was then changed after runs on closely related cycles, and a few weren't calculated. In rev-vdW-DF2 it grew the metal in 13 of 15 that did (7 if every adsorbate crowds every other, and 4 in RPBE), though two of those were only a Cu precursor's own decomposition. The count stayed at 13 until more of nitrogen's steps were added, which made it 14, but that came after these results had been seen, so the gain is no test. It grew the metal in just 2 of 12 more that had been set aside as poorer tests. It grew a conducting nitride in 2 of 10 that did, and only from 450 °C. Of 28 that gave an oxide, another nitride or nothing, it wrongly grew the conductor in 11 (4 with that crowding), and nothing in 14. With O₂ or O₃ as the only co-reactant, all 12 processes of Co, Cu, Ni and W really gave oxides, but it gave the metal in 7. It was off by a mean 122 K (23% of the absolute temperature; +89 K with its sign) in 11 lowest reported temperatures of growth, most of all on the nitrides, against 79 K for guessing their median. In 11 temperatures of decomposition, many only bounds and none on Cu or Ni, it was off by 264 K (51%; +264 K), or 135 K (26%; +84 K) with graphite, against 66 K. Those figures count as 650 °C the 2 that didn't grow below that, and the 7 that didn't decompose (1 with graphite)."], "members": [{"member": "CoSi₂(110)", "note": "No temperature can be given in rev-vdW-DF2, r²SCAN+rVV10 and RPBE. Any metal from the precursor by itself grows at this compound face's rates, though it would soon cover the face, so such growth may be false. The precursor's carbon has no sink in the model's main runs, so any that stays shuts the face, and limits the growth by assumption. A lack of deposition by the precursor alone, or a window's upper end, is therefore no sign that it's stable. In the other limit, if its carbon can also become graphite with no barrier, which may be too easy, the precursor alone first goes on depositing at 400 °C in rev-vdW-DF2. Only bare C atoms and chains become graphite, so any other fragments can jam the face, and delay that by over 100 K.", "optB88-vdW": 798.0}, {"member": "CoSi₂(111)", "note": "No temperature can be given in RPBE. With shared crowding, 698 K. Any metal from the precursor by itself grows at this compound face's rates, though it would soon cover the face, so such growth may be false. The precursor's carbon has no sink in the model's main runs, so any that stays shuts the face, and limits the growth by assumption. A lack of deposition by the precursor alone, or a window's upper end, is therefore no sign that it's stable. In the other limit, if its carbon can also become graphite with no barrier, which may be too easy, the precursor alone first goes on depositing at 350 °C in rev-vdW-DF2. Only bare C atoms and chains become graphite, so any other fragments can jam the face, and delay that by over 100 K.", "rev-vdW-DF2": 723.0, "r²SCAN+rVV10": 873.0, "optB88-vdW": 648.0}]}, {"quantity": "the lowest temperature at which one dose of the precursor by itself leaves a C atom a nm² in broken ligands, in K", "methods_and_checks": ["Our own mean-field simulations of thermal ALD on one face of the film, every 25 °C from 50 to 650 °C, with rate constants from plane-wave DFT: rev-vdW-DF2's structures and vibrations, and each functional's single points. Doses are 10 Pa of the precursor for 2 s and 100 Pa of each co-reactant for 10 s. optB88-vdW is close kin to rev-vdW-DF2, and RPBE has no dispersion, which can give a molecule a false barrier to landing. The model has only the film's own surface and buries free carbon only where a quantity says so, so it can miss the decomposition that ends a real window. It assumes that by-products never return, so that an uphill cycle can run, that a dose of Si or B limits itself, and that just one layer of a compound film can react in a cycle, and mixes freely. It also assumes that H and a co-reactant's own species don't crowd the precursor's, though in DFT's layers they do. Many windows rest on that, so a note gives rev-vdW-DF2's value with shared crowding where it differs. Each cycle has its own list of steps, whose choice can change a carbon-bearing precursor's growth hundreds of times, and decide whether there is any. A full layer can jam, since a step's products need their whole size in it, which can give a false lack of growth. Growth can be very sensitive to those sizes: making one residue 7% smaller cut one cycle's a hundredfold, and giving fragments that differ only in H their own sizes, in place of one, moved some onsets by over 200 K, in several functionals alike. Growth counts as the film's where it's near its composition, the precursor doesn't go on depositing with its residues, and no one foreign solid stays favoured, with over one atom a nm² of its foreign elements on the face, through all the doses (in unlimited growth, the precursor's) of the last cycle, or of most of the last ones where they swing. One usually is after some dose, so a real film may be impure. Growth doesn't count as self-limited where a longer dose of the precursor, or of a co-reactant with Al or Zn, was found to raise the deposit steeply, to several layers. All four functionals put every checked deposition from a halide, a carbonyl or RuO4 too far uphill, by about half of its enthalpy's mean size, so a lack of growth, or etching, may be false even where they agree. This model missed our pass mark against published processes (70% of each outcome right, and temperatures within 50 K, better than guessing their median and 75% in order). So did an earlier version, whose cases guided its changes. It ran at its own doses, on flat faces, and is fitted to no case, but wasn't built blind to any. Growth counted, self-limited or not, at any temperature that the paper tried, unless one foreign solid stayed favoured. The figures are rev-vdW-DF2's. Its new cases are too few for a pass. Of 6 processes that grew the metal, it grew it in 3, but all of those are just old cases with one more dose. In 6 that grew an oxide or a nitride, it grew no metal, but nothing else either. For 7 precursors, its temperatures of decomposition were a mean 219 K from the published ones (42% of the absolute temperature; +162 K with its sign), or 120 K (23%; +40 K) if their carbon can become graphite, against 85 K for guessing their median. Many of the published ones are only upper bounds, and one is disputed. On the old cases, which are no test of the changes, it grew the metal in 19 of the 24 that did (RPBE in 4, and rev-vdW-DF2 in 2 if every adsorbate crowds every other), and wrongly in 3 of the 11 that didn't. It was off by 78 K (16%; +58 K) in 18 lowest reported temperatures of growth, against 47 K for guessing, and by 267 K (50%; +255 K) in 8 of decomposition, or 126 K (24%; +37 K) with graphite, against 86 K. Temperatures outside 50 to 650 °C count as those ends, and without graphite 9 of the 15 precursors didn't decompose below 650 °C. Most of the processes that grew the metal burn the ligands of Ru, Rh or Ir, and none confirms the model's growth from a chloride, or of a silicide or an aluminide. The model also missed our pass mark on published processes for Co, Cu, Ni, Pt, W and four nitrides, with no silicide or aluminide among them. They were listed beforehand, but the model was then changed after runs on closely related cycles, and a few weren't calculated. In rev-vdW-DF2 it grew the metal in 13 of 15 that did (7 if every adsorbate crowds every other, and 4 in RPBE), though two of those were only a Cu precursor's own decomposition. The count stayed at 13 until more of nitrogen's steps were added, which made it 14, but that came after these results had been seen, so the gain is no test. It grew the metal in just 2 of 12 more that had been set aside as poorer tests. It grew a conducting nitride in 2 of 10 that did, and only from 450 °C. Of 28 that gave an oxide, another nitride or nothing, it wrongly grew the conductor in 11 (4 with that crowding), and nothing in 14. With O₂ or O₃ as the only co-reactant, all 12 processes of Co, Cu, Ni and W really gave oxides, but it gave the metal in 7. It was off by a mean 122 K (23% of the absolute temperature; +89 K with its sign) in 11 lowest reported temperatures of growth, most of all on the nitrides, against 79 K for guessing their median. In 11 temperatures of decomposition, many only bounds and none on Cu or Ni, it was off by 264 K (51%; +264 K), or 135 K (26%; +84 K) with graphite, against 66 K. Those figures count as 650 °C the 2 that didn't grow below that, and the 7 that didn't decompose (1 with graphite)."], "members": [{"member": "CoSi₂(110)", "note": "None up to 923 K in RPBE. Perhaps lower in rev-vdW-DF2, r²SCAN+rVV10 and optB88-vdW. Any metal from the precursor by itself grows at this compound face's rates, though it would soon cover the face, so such growth may be false. The precursor's carbon has no sink in the model's main runs, so any that stays shuts the face, and limits the growth by assumption. A lack of deposition by the precursor alone, or a window's upper end, is therefore no sign that it's stable. In the other limit, if its carbon can also become graphite with no barrier, which may be too easy, the precursor alone first goes on depositing at 400 °C in rev-vdW-DF2. Only bare C atoms and chains become graphite, so any other fragments can jam the face, and delay that by over 100 K.", "rev-vdW-DF2": 323.0, "r²SCAN+rVV10": 323.0, "optB88-vdW": 323.0}, {"member": "CoSi₂(111)", "note": "None up to 923 K in RPBE. Any metal from the precursor by itself grows at this compound face's rates, though it would soon cover the face, so such growth may be false. The precursor's carbon has no sink in the model's main runs, so any that stays shuts the face, and limits the growth by assumption. A lack of deposition by the precursor alone, or a window's upper end, is therefore no sign that it's stable. In the other limit, if its carbon can also become graphite with no barrier, which may be too easy, the precursor alone first goes on depositing at 350 °C in rev-vdW-DF2. Only bare C atoms and chains become graphite, so any other fragments can jam the face, and delay that by over 100 K.", "rev-vdW-DF2": 398.0, "r²SCAN+rVV10": 423.0, "optB88-vdW": 423.0}], "agreement": {"margin": 25.0, "all methods": {"on_each_member's_sign": {"agree": 2, "disagree": 0}, "on_each_pair's_order": {"agree": 1, "disagree": 0}}, "r²SCAN+rVV10 against rev-vdW-DF2": {"on_each_member's_sign": {"agree": 2, "disagree": 0}, "on_each_pair's_order": {"agree": 1, "disagree": 0}, "mean_difference": 12.5, "mean_absolute_difference_as_percent_of_the_mean_size": 3.5, "mean_absolute_difference_in_changes_between_members_as_percent_of_their_mean_size": 33.3}, "optB88-vdW against rev-vdW-DF2": {"on_each_member's_sign": {"agree": 2, "disagree": 0}, "on_each_pair's_order": {"agree": 1, "disagree": 0}, "mean_difference": 12.5, "mean_absolute_difference_as_percent_of_the_mean_size": 3.5, "mean_absolute_difference_in_changes_between_members_as_percent_of_their_mean_size": 33.3}}}, {"quantity": "the lowest temperature at which the precursor by itself goes on depositing if its carbon can also become graphite with no barrier, in K", "methods_and_checks": ["Our own mean-field simulations of thermal ALD on one face of the film, every 25 °C from 50 to 650 °C, with rate constants from plane-wave DFT: rev-vdW-DF2's structures and vibrations, and each functional's single points. Doses are 10 Pa of the precursor for 2 s and 100 Pa of each co-reactant for 10 s. optB88-vdW is close kin to rev-vdW-DF2, and RPBE has no dispersion, which can give a molecule a false barrier to landing. The model has only the film's own surface and buries free carbon only where a quantity says so, so it can miss the decomposition that ends a real window. It assumes that by-products never return, so that an uphill cycle can run, that a dose of Si or B limits itself, and that just one layer of a compound film can react in a cycle, and mixes freely. It also assumes that H and a co-reactant's own species don't crowd the precursor's, though in DFT's layers they do. Many windows rest on that, so a note gives rev-vdW-DF2's value with shared crowding where it differs. Each cycle has its own list of steps, whose choice can change a carbon-bearing precursor's growth hundreds of times, and decide whether there is any. A full layer can jam, since a step's products need their whole size in it, which can give a false lack of growth. Growth can be very sensitive to those sizes: making one residue 7% smaller cut one cycle's a hundredfold, and giving fragments that differ only in H their own sizes, in place of one, moved some onsets by over 200 K, in several functionals alike. Growth counts as the film's where it's near its composition, the precursor doesn't go on depositing with its residues, and no one foreign solid stays favoured, with over one atom a nm² of its foreign elements on the face, through all the doses (in unlimited growth, the precursor's) of the last cycle, or of most of the last ones where they swing. One usually is after some dose, so a real film may be impure. Growth doesn't count as self-limited where a longer dose of the precursor, or of a co-reactant with Al or Zn, was found to raise the deposit steeply, to several layers. All four functionals put every checked deposition from a halide, a carbonyl or RuO4 too far uphill, by about half of its enthalpy's mean size, so a lack of growth, or etching, may be false even where they agree. This model missed our pass mark against published processes (70% of each outcome right, and temperatures within 50 K, better than guessing their median and 75% in order). So did an earlier version, whose cases guided its changes. It ran at its own doses, on flat faces, and is fitted to no case, but wasn't built blind to any. Growth counted, self-limited or not, at any temperature that the paper tried, unless one foreign solid stayed favoured. The figures are rev-vdW-DF2's. Its new cases are too few for a pass. Of 6 processes that grew the metal, it grew it in 3, but all of those are just old cases with one more dose. In 6 that grew an oxide or a nitride, it grew no metal, but nothing else either. For 7 precursors, its temperatures of decomposition were a mean 219 K from the published ones (42% of the absolute temperature; +162 K with its sign), or 120 K (23%; +40 K) if their carbon can become graphite, against 85 K for guessing their median. Many of the published ones are only upper bounds, and one is disputed. On the old cases, which are no test of the changes, it grew the metal in 19 of the 24 that did (RPBE in 4, and rev-vdW-DF2 in 2 if every adsorbate crowds every other), and wrongly in 3 of the 11 that didn't. It was off by 78 K (16%; +58 K) in 18 lowest reported temperatures of growth, against 47 K for guessing, and by 267 K (50%; +255 K) in 8 of decomposition, or 126 K (24%; +37 K) with graphite, against 86 K. Temperatures outside 50 to 650 °C count as those ends, and without graphite 9 of the 15 precursors didn't decompose below 650 °C. Most of the processes that grew the metal burn the ligands of Ru, Rh or Ir, and none confirms the model's growth from a chloride, or of a silicide or an aluminide. The model also missed our pass mark on published processes for Co, Cu, Ni, Pt, W and four nitrides, with no silicide or aluminide among them. They were listed beforehand, but the model was then changed after runs on closely related cycles, and a few weren't calculated. In rev-vdW-DF2 it grew the metal in 13 of 15 that did (7 if every adsorbate crowds every other, and 4 in RPBE), though two of those were only a Cu precursor's own decomposition. The count stayed at 13 until more of nitrogen's steps were added, which made it 14, but that came after these results had been seen, so the gain is no test. It grew the metal in just 2 of 12 more that had been set aside as poorer tests. It grew a conducting nitride in 2 of 10 that did, and only from 450 °C. Of 28 that gave an oxide, another nitride or nothing, it wrongly grew the conductor in 11 (4 with that crowding), and nothing in 14. With O₂ or O₃ as the only co-reactant, all 12 processes of Co, Cu, Ni and W really gave oxides, but it gave the metal in 7. It was off by a mean 122 K (23% of the absolute temperature; +89 K with its sign) in 11 lowest reported temperatures of growth, most of all on the nitrides, against 79 K for guessing their median. In 11 temperatures of decomposition, many only bounds and none on Cu or Ni, it was off by 264 K (51%; +264 K), or 135 K (26%; +84 K) with graphite, against 66 K. Those figures count as 650 °C the 2 that didn't grow below that, and the 7 that didn't decompose (1 with graphite)."], "members": [{"member": "CoSi₂(110)", "note": "No temperature can be given in RPBE. With shared crowding, none. Any metal from the precursor by itself grows at this compound face's rates, though it would soon cover the face, so such growth may be false. The precursor's carbon has no sink in the model's main runs, so any that stays shuts the face, and limits the growth by assumption. A lack of deposition by the precursor alone, or a window's upper end, is therefore no sign that it's stable. In the other limit, if its carbon can also become graphite with no barrier, which may be too easy, the precursor alone first goes on depositing at 400 °C in rev-vdW-DF2. Only bare C atoms and chains become graphite, so any other fragments can jam the face, and delay that by over 100 K.", "rev-vdW-DF2": 673.0, "r²SCAN+rVV10": 648.0, "optB88-vdW": 698.0}, {"member": "CoSi₂(111)", "note": "No temperature can be given in RPBE. With shared crowding, none. Any metal from the precursor by itself grows at this compound face's rates, though it would soon cover the face, so such growth may be false. The precursor's carbon has no sink in the model's main runs, so any that stays shuts the face, and limits the growth by assumption. A lack of deposition by the precursor alone, or a window's upper end, is therefore no sign that it's stable. In the other limit, if its carbon can also become graphite with no barrier, which may be too easy, the precursor alone first goes on depositing at 350 °C in rev-vdW-DF2. Only bare C atoms and chains become graphite, so any other fragments can jam the face, and delay that by over 100 K.", "rev-vdW-DF2": 623.0, "r²SCAN+rVV10": 623.0, "optB88-vdW": 573.0}], "agreement": {"margin": 25.0, "all methods": {"on_each_member's_sign": {"agree": 2, "disagree": 0}, "on_each_pair's_order": {"agree": 0, "disagree": 0, "too_close_to_tell": 1}}, "r²SCAN+rVV10 against rev-vdW-DF2": {"on_each_member's_sign": {"agree": 2, "disagree": 0}, "on_each_pair's_order": {"agree": 0, "disagree": 0, "too_close_to_tell": 1}, "mean_difference": -12.5, "mean_absolute_difference_as_percent_of_the_mean_size": 1.9, "mean_absolute_difference_in_changes_between_members_as_percent_of_their_mean_size": 50.0}, "optB88-vdW against rev-vdW-DF2": {"on_each_member's_sign": {"agree": 2, "disagree": 0}, "on_each_pair's_order": {"agree": 1, "disagree": 0}, "mean_difference": -12.5, "mean_absolute_difference_as_percent_of_the_mean_size": 5.8, "mean_absolute_difference_in_changes_between_members_as_percent_of_their_mean_size": 150.0}}}, {"quantity": "the width of the film's window of self-limited growth up to 400 °C, in K (25 for each temperature in it)", "methods_and_checks": ["Our own mean-field simulations of thermal ALD on one face of the film, every 25 °C from 50 to 650 °C, with rate constants from plane-wave DFT: rev-vdW-DF2's structures and vibrations, and each functional's single points. Doses are 10 Pa of the precursor for 2 s and 100 Pa of each co-reactant for 10 s. optB88-vdW is close kin to rev-vdW-DF2, and RPBE has no dispersion, which can give a molecule a false barrier to landing. The model has only the film's own surface and buries free carbon only where a quantity says so, so it can miss the decomposition that ends a real window. It assumes that by-products never return, so that an uphill cycle can run, that a dose of Si or B limits itself, and that just one layer of a compound film can react in a cycle, and mixes freely. It also assumes that H and a co-reactant's own species don't crowd the precursor's, though in DFT's layers they do. Many windows rest on that, so a note gives rev-vdW-DF2's value with shared crowding where it differs. Each cycle has its own list of steps, whose choice can change a carbon-bearing precursor's growth hundreds of times, and decide whether there is any. A full layer can jam, since a step's products need their whole size in it, which can give a false lack of growth. Growth can be very sensitive to those sizes: making one residue 7% smaller cut one cycle's a hundredfold, and giving fragments that differ only in H their own sizes, in place of one, moved some onsets by over 200 K, in several functionals alike. Growth counts as the film's where it's near its composition, the precursor doesn't go on depositing with its residues, and no one foreign solid stays favoured, with over one atom a nm² of its foreign elements on the face, through all the doses (in unlimited growth, the precursor's) of the last cycle, or of most of the last ones where they swing. One usually is after some dose, so a real film may be impure. Growth doesn't count as self-limited where a longer dose of the precursor, or of a co-reactant with Al or Zn, was found to raise the deposit steeply, to several layers. All four functionals put every checked deposition from a halide, a carbonyl or RuO4 too far uphill, by about half of its enthalpy's mean size, so a lack of growth, or etching, may be false even where they agree. This model missed our pass mark against published processes (70% of each outcome right, and temperatures within 50 K, better than guessing their median and 75% in order). So did an earlier version, whose cases guided its changes. It ran at its own doses, on flat faces, and is fitted to no case, but wasn't built blind to any. Growth counted, self-limited or not, at any temperature that the paper tried, unless one foreign solid stayed favoured. The figures are rev-vdW-DF2's. Its new cases are too few for a pass. Of 6 processes that grew the metal, it grew it in 3, but all of those are just old cases with one more dose. In 6 that grew an oxide or a nitride, it grew no metal, but nothing else either. For 7 precursors, its temperatures of decomposition were a mean 219 K from the published ones (42% of the absolute temperature; +162 K with its sign), or 120 K (23%; +40 K) if their carbon can become graphite, against 85 K for guessing their median. Many of the published ones are only upper bounds, and one is disputed. On the old cases, which are no test of the changes, it grew the metal in 19 of the 24 that did (RPBE in 4, and rev-vdW-DF2 in 2 if every adsorbate crowds every other), and wrongly in 3 of the 11 that didn't. It was off by 78 K (16%; +58 K) in 18 lowest reported temperatures of growth, against 47 K for guessing, and by 267 K (50%; +255 K) in 8 of decomposition, or 126 K (24%; +37 K) with graphite, against 86 K. Temperatures outside 50 to 650 °C count as those ends, and without graphite 9 of the 15 precursors didn't decompose below 650 °C. Most of the processes that grew the metal burn the ligands of Ru, Rh or Ir, and none confirms the model's growth from a chloride, or of a silicide or an aluminide. The model also missed our pass mark on published processes for Co, Cu, Ni, Pt, W and four nitrides, with no silicide or aluminide among them. They were listed beforehand, but the model was then changed after runs on closely related cycles, and a few weren't calculated. In rev-vdW-DF2 it grew the metal in 13 of 15 that did (7 if every adsorbate crowds every other, and 4 in RPBE), though two of those were only a Cu precursor's own decomposition. The count stayed at 13 until more of nitrogen's steps were added, which made it 14, but that came after these results had been seen, so the gain is no test. It grew the metal in just 2 of 12 more that had been set aside as poorer tests. It grew a conducting nitride in 2 of 10 that did, and only from 450 °C. Of 28 that gave an oxide, another nitride or nothing, it wrongly grew the conductor in 11 (4 with that crowding), and nothing in 14. With O₂ or O₃ as the only co-reactant, all 12 processes of Co, Cu, Ni and W really gave oxides, but it gave the metal in 7. It was off by a mean 122 K (23% of the absolute temperature; +89 K with its sign) in 11 lowest reported temperatures of growth, most of all on the nitrides, against 79 K for guessing their median. In 11 temperatures of decomposition, many only bounds and none on Cu or Ni, it was off by 264 K (51%; +264 K), or 135 K (26%; +84 K) with graphite, against 66 K. Those figures count as 650 °C the 2 that didn't grow below that, and the 7 that didn't decompose (1 with graphite)."], "members": [{"member": "CoSi₂(110)", "note": "Any metal from the precursor by itself grows at this compound face's rates, though it would soon cover the face, so such growth may be false. The precursor's carbon has no sink in the model's main runs, so any that stays shuts the face, and limits the growth by assumption. A lack of deposition by the precursor alone, or a window's upper end, is therefore no sign that it's stable. In the other limit, if its carbon can also become graphite with no barrier, which may be too easy, the precursor alone first goes on depositing at 400 °C in rev-vdW-DF2. Only bare C atoms and chains become graphite, so any other fragments can jam the face, and delay that by over 100 K.", "rev-vdW-DF2": 0.0, "r²SCAN+rVV10": 0.0, "optB88-vdW": 0.0, "RPBE": 0.0}, {"member": "CoSi₂(111)", "note": "Any metal from the precursor by itself grows at this compound face's rates, though it would soon cover the face, so such growth may be false. The precursor's carbon has no sink in the model's main runs, so any that stays shuts the face, and limits the growth by assumption. A lack of deposition by the precursor alone, or a window's upper end, is therefore no sign that it's stable. In the other limit, if its carbon can also become graphite with no barrier, which may be too easy, the precursor alone first goes on depositing at 350 °C in rev-vdW-DF2. Only bare C atoms and chains become graphite, so any other fragments can jam the face, and delay that by over 100 K.", "rev-vdW-DF2": 0.0, "r²SCAN+rVV10": 0.0, "optB88-vdW": 0.0, "RPBE": 0.0}], "agreement": {"margin": 25.0, "all methods but RPBE": {"on_each_member's_sign": {"agree": 0, "disagree": 0, "too_close_to_tell": 2}, "on_each_pair's_order": {"agree": 0, "disagree": 0, "too_close_to_tell": 1}}, "all methods": {"on_each_member's_sign": {"agree": 0, "disagree": 0, "too_close_to_tell": 2}, "on_each_pair's_order": {"agree": 0, "disagree": 0, "too_close_to_tell": 1}}, "r²SCAN+rVV10 against rev-vdW-DF2": {"on_each_member's_sign": {"agree": 0, "disagree": 0, "too_close_to_tell": 2}, "on_each_pair's_order": {"agree": 0, "disagree": 0, "too_close_to_tell": 1}, "mean_difference": 0.0, "mean_absolute_difference_as_percent_of_the_mean_size": null, "mean_absolute_difference_in_changes_between_members_as_percent_of_their_mean_size": null}, "optB88-vdW against rev-vdW-DF2": {"on_each_member's_sign": {"agree": 0, "disagree": 0, "too_close_to_tell": 2}, "on_each_pair's_order": {"agree": 0, "disagree": 0, "too_close_to_tell": 1}, "mean_difference": 0.0, "mean_absolute_difference_as_percent_of_the_mean_size": null, "mean_absolute_difference_in_changes_between_members_as_percent_of_their_mean_size": null}, "RPBE against rev-vdW-DF2": {"on_each_member's_sign": {"agree": 0, "disagree": 0, "too_close_to_tell": 2}, "on_each_pair's_order": {"agree": 0, "disagree": 0, "too_close_to_tell": 1}, "mean_difference": 0.0, "mean_absolute_difference_as_percent_of_the_mean_size": null, "mean_absolute_difference_in_changes_between_members_as_percent_of_their_mean_size": null}}}]}